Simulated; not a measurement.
{"property": "nucleation of a metal on a surface: a small cluster, flat against heaped", "metal": "Ti", "atoms": 6, "substrate": "α-cristobalite SiO₂(101) with 2.4 OSiMe₃ and 2.4 OH per nm²", "series": ["Ti clusters on α-cristobalite SiO₂(101) with 2.4 OSiMe₃ and 2.4 OH per nm², by the number of atoms", "Clusters of 6 atoms on α-cristobalite SiO₂(101) with 2.4 OSiMe₃ and 2.4 OH per nm², by the metal", "Clusters of 6 Ti atoms, by the substrate"], "slab": "The slab was cut from the bulk crystal, with two sheets of tetrahedra. Its lowest layers are held at the bulk's places, and their cut bonds are capped with H. Its top was annealed with the learned potential PET-MAD-S 1.6, and r²SCAN+rVV10 then chose among several forms. SiMe₃ took the place of H in half of the silanols. Its cell has 160 atoms. The groups are crowded, and this is one of several ways to place them.", "method": "Plane-wave PAW DFT, with a dipole correction, a 2×2 k-mesh and 0.03 eV of Gaussian smearing, from which the energies are extrapolated to none. r²SCAN+rVV10 (cutoff 570 eV) chose the structures. PBEsol (510 eV) and rev-vdW-DF2 (510 eV) relaxed those again wherever they give a value, with no wider search. All are on r²SCAN+rVV10's lattice. HSE06+D3(BJ) (510 eV) gives single points on r²SCAN+rVV10's structures. In the DFT code each final energy had a search for lower electronic states with collinear spins, which doesn't try every magnetic order. There is no spin–orbit, zero-point or thermal term, and no vibrations were calculated. The free atom is in each method's lowest state, which needn't be the real atom's.", "search": "The learned potentials PET-MAD-S v1.6.0 and PET-OMat-S v1.0.0 (with D3) and a third one relaxed 658 random, grown and altered starts, some of them as deep as the lone adatom, and any that split or came within 4.3 Å of its periodic image was dropped. r²SCAN+rVV10 at 450 eV on a 1×1 k-mesh shifted off Γ began to relax 40 of their low structures, and went on with 21, of which 5 had the full settings. A potential also chose some of the relaxations' steps, but every structure here ends on DFT's own forces (at most 0.06 eV/Å, or 0.08 in the other relaxed methods).", "definitions": "A cluster is heaped if an atom sits on top of others, or stands over 1.2 Å above one and clearly further from the slab, so an upright one counts. Any other is called flat, and can be tilted, puckered or even three-dimensional. Either may be a saddle. One under which a bond of the slab has parted counts apart, as reacted. Reactions, alloying and defects weren't searched for. But for their difference, the energies are of the lower of flat and heaped, and a positive binding is a gain.", "known_errors": "This method missed our own marks against measurements. In r²SCAN+rVV10, dimers' binding on metals had a median error of 47% (0.09 eV; always guessing the measured median gives 34%), too strong in 6 of 14, with the right sign in 10 of 11 changes over 0.1 eV. Lone atoms' binding, nearly all on metals, had a median error of 26% (0.53 eV; always guessing the measured median gives 15%), too strong in 21 of 26, with the right sign in 48 of 62 changes over 0.1 eV. Whether the flat cluster of six is the lower gave the observed wetting in 50 of 59 pairs, and wrongly said 'wets' in 9 and 'does not wet' in 0, while guessing that metals alone are wetted gets 50. No nitride, silica or passivated face was among these. A search of twice the effort from another seed, on 25 random pairs of this sort, ended over 0.1 eV lower for 8 of 129 structures and as much higher for 1 (by at most 1.2 eV, or 11% of that one's binding against free atoms). It found 6 forms that the first hadn't, and missed 3. With a denser mesh (and a metal one layer thicker) or a wider sheet, the binding per atom of 12 clusters of four against free atoms moved by at most 0.09 eV (2%). Heaped less flat moved by at most 0.11 eV (10% of its mean size), but for one case whose new search missed the lowest heap, by 2.0 eV.", "doubts": ["Some of these results are doubtful; see the notes after them."], "note": "Its flat form's atoms differ in height by 0.9 Å, so that form isn't a level layer.", "energies_eV": {"binding per atom, against lone adatoms": {"r²SCAN+rVV10": 1.76, "PBEsol": 2.5, "rev-vdW-DF2": 2.3, "HSE06+D3(BJ)": 1.63}, "energy per atom over the bulk metal": {"r²SCAN+rVV10": 2.34, "PBEsol": 2.31, "rev-vdW-DF2": 2.23}, "binding per atom, against free atoms": {"r²SCAN+rVV10": 2.54, "PBEsol": 3.52, "rev-vdW-DF2": 3.16, "HSE06+D3(BJ)": 2.22}, "binding against two clusters, of 4 and 2 atoms": {"r²SCAN+rVV10": 1.58, "HSE06+D3(BJ)": 1.11}}, "agreement_on_the_sign": {"binding per atom, against lone adatoms": "all 4 methods agree"}, "changes_of_form": ["Of the flat structures that r²SCAN+rVV10 followed, 3 became heaped and 11 reacted with the surface. So the one that is given may be barely stable, or a saddle.", "Of the heaped structures that r²SCAN+rVV10 followed, 5 reacted with the surface. So the one that is given may be barely stable, or a saddle."], "reacted_over_the_lowest_intact_in_r²SCAN+rVV10_eV": -9.1, "structures_in_r²SCAN+rVV10": {"surface_cell_ang": [[12.86, 0.0], [-2.05, 12.69]], "flat": {"shape": "planar", "raised_atoms": 0, "distances_between_neighbours_ang": [2.23, 2.32, 2.59, 2.59, 2.64, 2.84, 3.41], "each_atom's_nearest_in_the_slab_ang": ["O 2.26, O 2.28, Si 2.51", "O 2.06, H 2.27, O 2.32", "O 2.38", "O 2.12", "H 2.03, O 2.38, O 2.48, C 2.48, Si 2.52", "O 2.29, O 2.35"], "heights_over_the_clean_slab's_highest_atom_but_H_ang": [-3.11, -2.43, -2.54, -2.89, -2.46, -2.17], "largest_move_of_a_slab_atom_but_H_ang": 2.76, "bader_charge_e": 3.36, "atoms'_Hirshfeld_moments_muB": [-0.8, -1.4, 2.2, 0.5, -1.7, 3.1], "moment_of_the_cell_muB": 2.0, "highest_filled_and_lowest_empty_level_on_the_mesh_from_the_vacuum_eV": [-2.32, -1.63], "binding_within_the_cluster_lifted_off_and_frozen_eV": 7.65, "binding_of_that_frozen_cluster_to_the_slab_eV": 4.45, "distance_to_its_periodic_image_ang": 6.6, "atoms_from_its_middle_ang": ["Ti 1.74 0.90 -0.51", "Ti 1.32 3.07 0.16", "Ti -0.72 0.34 0.06", "Ti 0.75 -1.76 -0.29", "Ti 0.09 -3.84 0.14", "Ti -3.16 1.28 0.43"], "nearest_slab_atoms_ang": ["H -0.03 -3.16 2.05", "O -0.44 3.54 -0.80", "O -0.49 -1.03 -1.86", "O 3.41 -0.60 -0.71", "H 0.38 3.80 2.10", "O 1.20 0.88 -2.72", "O -3.88 1.67 -1.72", "O 3.54 3.70 -0.09", "O -5.21 0.28 -0.14", "O -2.25 -3.86 -0.31", "H 1.85 4.80 1.73", "O 0.78 -4.89 -1.99", "C -0.93 -3.75 2.40", "Si 0.17 2.21 -1.96", "H 2.02 -4.02 1.75", "Si -1.47 -2.59 -1.40", "C 0.84 4.81 2.14", "O 2.05 -1.58 -2.66", "H -0.76 4.38 -1.15", "Si 0.69 -0.63 -2.89", "Si -2.50 -3.77 1.34", "H -0.64 -4.71 2.83", "H 4.02 -0.92 -0.03", "H -0.69 -6.41 1.47", "Si -5.17 0.65 -1.75", "O -1.37 1.74 -2.59", "H -5.17 1.42 2.76", "H -2.76 -1.40 1.90", "H -4.44 -0.18 2.86", "O 1.98 -6.32 -0.18", "H 3.23 3.02 2.66", "H 4.82 1.39 0.06", "O 2.55 4.77 -2.24", "Si 3.79 3.91 -1.72", "O -1.27 -3.53 -2.80", "Si 3.56 -1.16 -2.27", "H 4.27 0.72 1.60", "C -5.38 0.35 2.71", "C 2.40 -4.93 2.24", "Si 2.16 -5.70 -1.66"]}, "heaped": {"shape": "three-dimensional", "raised_atoms": 3, "distances_between_neighbours_ang": [2.34, 2.47, 2.53, 2.57, 2.59, 2.6, 2.63, 2.68, 2.68, 2.71, 2.71, 2.78], "each_atom's_nearest_in_the_slab_ang": ["H 2.98, H 3.19", "O 2.22", "H 2.21, H 2.30, H 2.41, H 2.54, C 2.69, C 2.71", "H 2.19, H 2.25, C 2.60", "H 3.73", "H 3.03, H 3.37, H 3.37, H 3.39"], "heights_over_the_clean_slab's_highest_atom_but_H_ang": [0.39, -2.04, -0.18, -0.17, 2.11, 1.42], "largest_move_of_a_slab_atom_but_H_ang": 2.37, "atoms'_Hirshfeld_moments_muB": [-0.5, 1.3, -0.6, -0.8, 0.9, 1.6], "moment_of_the_cell_muB": 2.0, "highest_filled_and_lowest_empty_level_on_the_mesh_from_the_vacuum_eV": [-2.98, -2.33], "binding_within_the_cluster_lifted_off_and_frozen_eV": 13.25, "binding_of_that_frozen_cluster_to_the_slab_eV": 1.99, "distance_to_its_periodic_image_ang": 9.9, "atoms_from_its_middle_ang": ["Ti -1.48 1.04 0.14", "Ti -0.88 0.65 -2.29", "Ti 1.05 0.85 -0.44", "Ti -0.42 -1.25 -0.43", "Ti -0.05 0.00 1.86", "Ti 1.78 -1.29 1.17"], "nearest_slab_atoms_ang": ["H -1.55 -2.77 -1.54", "H 0.70 3.03 -0.26", "O -1.71 2.24 -3.61", "H -2.35 -2.31 0.04", "H 2.89 -0.13 -1.39", "H 2.36 2.70 0.39", "H 3.56 1.15 -0.31", "C -2.22 -3.10 -0.72", "O -1.08 0.21 -4.90", "H 1.29 -0.80 -2.81", "C 1.72 3.44 -0.10", "C 3.61 0.72 -1.32", "H 3.37 1.46 -2.08", "H -1.98 3.13 -3.36", "H -1.80 -3.98 -0.24", "H 0.63 -4.20 -0.53", "Si -1.82 1.63 -5.14", "H -1.28 4.12 -0.67", "H -3.69 -0.97 -2.24", "H 4.42 -2.16 -0.74", "H 0.24 -4.02 -2.24", "H 5.12 -1.26 0.61"]}, "reacted": {"shape": "three-dimensional", "distances_between_neighbours_ang": [2.39, 2.44, 2.53, 2.61, 2.83, 2.87, 2.89, 2.93, 3.08], "each_atom's_nearest_in_the_slab_ang": ["H 1.87, O 2.23", "H 1.89, O 2.15, Si 2.43", "O 1.86, O 1.90, H 1.96", "H 1.80, O 1.93, H 2.04", "H 1.83, O 2.06, C 2.20, O 2.29", "H 1.90, O 2.03, H 2.06, O 2.13, O 2.18, O 2.26"], "heights_over_the_clean_slab's_highest_atom_but_H_ang": [-2.0, -3.14, -2.06, -1.88, -3.57, -4.03], "slab_bonds_parted": {"C–H": 1, "H–O": 2, "O–Si": 3}, "largest_move_of_a_slab_atom_but_H_ang": 3.25, "bader_charge_e": 7.52, "atoms'_Hirshfeld_moments_muB": [-1.1, 1.1, 0.7, -0.4, 0.7, 0.6], "moment_of_the_cell_muB": 2.0, "highest_filled_and_lowest_empty_level_on_the_mesh_from_the_vacuum_eV": [-3.23, -2.41], "distance_to_its_periodic_image_ang": 8.5, "atoms_from_its_middle_ang": ["Ti 0.66 -1.54 0.78", "Ti 2.60 -0.59 -0.36", "Ti 1.50 1.42 0.72", "Ti -1.24 0.56 0.90", "Ti -1.82 -1.35 -0.79", "Ti -1.71 1.50 -1.25"], "nearest_slab_atoms_ang": ["H -2.68 0.11 -0.09", "O 2.28 2.48 2.04", "H 1.96 -0.36 1.40", "O -0.19 1.93 0.02", "H -2.57 2.01 0.37", "O -2.45 -0.21 -2.38", "O -0.04 1.14 -2.52", "O 2.26 -2.71 -0.24", "C -2.91 -2.34 0.84", "H 4.41 -0.04 0.87", "O -3.72 1.89 -2.20", "O -1.20 -3.42 -1.54", "H 0.07 -3.84 0.89", "Si 0.44 -0.16 -1.38", "H -0.41 -2.98 2.42", "O -0.11 -1.31 -2.54", "H 4.01 -1.77 1.31", "O 3.27 -1.86 -2.48", "H -1.63 2.55 2.50", "O -0.62 3.59 -2.36", "Si 3.01 1.79 -1.43", "H -3.94 -2.39 0.45", "C 4.59 -0.88 1.57", "H -2.94 -1.72 1.74", "O 3.26 0.76 -2.74", "H 0.12 2.95 2.65", "C -0.54 -3.89 1.80", "Si -3.95 0.30 -2.58", "Si 2.60 -3.18 -1.75", "Si -0.16 -2.89 -2.71", "Si 4.15 -0.56 -2.95", "Si 0.59 2.60 -2.90", "H -3.95 3.12 0.08", "O 5.40 -0.53 -1.94", "O 1.94 2.90 -2.09", "H -4.39 0.02 1.33", "O -3.73 -3.68 -1.99", "Si -2.43 -4.52 -1.51", "O -4.92 -0.40 -1.50", "H 4.23 -0.53 2.54", "O -1.12 4.52 0.06", "C -0.89 3.33 2.73"]}}, "states_in_HSE06+D3(BJ)": {"flat": {"moment_of_the_cell_muB": 2.0, "highest_filled_and_lowest_empty_level_on_the_mesh_from_the_vacuum_eV": [-2.45, -1.36]}, "heaped": {"moment_of_the_cell_muB": 0.0, "highest_filled_and_lowest_empty_level_on_the_mesh_from_the_vacuum_eV": [-3.09, -2.06]}, "clean slab": {"band_edges_from_the_vacuum_on_a_2x2_mesh_through_Gamma_eV": [-7.51, -0.78]}}, "lone_adatom": {"binding_against_the_free_atom_eV": {"r²SCAN+rVV10": 0.78, "PBEsol": 1.02, "rev-vdW-DF2": 0.86, "HSE06+D3(BJ)": 0.59}, "in_r²SCAN+rVV10": {"each_atom's_nearest_in_the_slab_ang": ["H 2.22, H 2.29, O 2.37, O 2.41, O 2.43, O 2.53"], "heights_over_the_clean_slab's_highest_atom_but_H_ang": [-3.03], "largest_move_of_a_slab_atom_but_H_ang": 0.85, "bader_charge_e": 0.6, "atoms'_Hirshfeld_moments_muB": [2.9], "moment_of_the_cell_muB": 4.0, "highest_filled_and_lowest_empty_level_on_the_mesh_from_the_vacuum_eV": [-1.96, -1.27]}}, "free_atom's_unpaired_electrons": {"r²SCAN+rVV10": 4.0, "PBEsol": 4.0, "rev-vdW-DF2": 3.5, "HSE06+D3(BJ)": 2.0}, "bulk_metal_cohesive_energy_eV": {"r²SCAN+rVV10": 4.88, "PBEsol": 5.82, "rev-vdW-DF2": 5.38}, "clean_slab_in_r²SCAN+rVV10": {"band_edges_from_the_vacuum_on_a_2x2_mesh_through_Gamma_eV": [-6.86, -0.93]}, "other_runs": "Those of the lone adatom, the clean slab and the other references are in this pair's record of two atoms, and each smaller cluster's in its own.", "notes_on_the_results": {"doubts": ["Under the lone adatom, a slab atom over 4.5 Å away moved by 0.9 Å, so its energy may include a change of the surface itself.", "The lone adatom lies 3.0 Å below the slab's highest atom but H, and so in the surface or a hollow of it.", "Under the heaped cluster of 5, a slab atom over 4.5 Å away moved by 0.5 Å, so its energy may include a change of the surface itself.", "An atom of the heaped cluster of 5 lies 1.5 Å below the slab's highest atom but H, and so in the surface or a hollow of it.", "Under the flat cluster, a slab atom over 4.5 Å away moved by 2.8 Å, so its energy may include a change of the surface itself.", "An atom of the flat cluster lies 3.1 Å below the slab's highest atom but H, and so in the surface or a hollow of it.", "Under the heaped cluster, a slab atom over 4.5 Å away moved by 1.6 Å, so its energy may include a change of the surface itself.", "An atom of the heaped cluster lies 2.0 Å below the slab's highest atom but H, and so in the surface or a hollow of it.", "In r²SCAN+rVV10 the lone adatom has sunk into the surface, while 5 of the 6 atoms of the cluster that the energies use lie over 1.5 Å higher. So its bindings against lone adatoms include the cost of bringing those up, and don't say how atoms bind when they meet on top of the surface.", "The flat cluster lies down in the surface or beneath it, and the heaped one higher, so heaped less flat compares two places, and isn't a preference of shape.", "The lowest clusters of 2, 3 and 4 lie at another depth than this size's, by over 1.5 Å. So a binding that counts from such a one includes a change of place, and can be large and of either sign.", "With 3 Ti, a heaped structure that was about 0.8 eV lower on the rough settings didn't keep that form as it was relaxed further. So the heaped one that is left lies high, and the energies that would rest on it are left out.", "With 5 Ti, a heaped structure that was about 0.8 eV lower on the rough settings didn't keep that form as it was relaxed further. So the heaped one that is left lies high, and the energies that would rest on it are left out.", "With 6 Ti, a flat structure that was about 2.0 eV lower on the rough settings didn't keep that form as it was relaxed further. So the flat one that is left lies high, and the energies that would rest on it are left out.", "With 2, 3, 4, 5 and 6 Ti a reacted structure lies lower in r²SCAN+rVV10, so the intact ones that the energies use are only metastable.", "The program questioned the state or energy of the flat cluster in r²SCAN+rVV10 (unconfirmed_state), the flat cluster in HSE06+D3(BJ) (unconfirmed_state) and the heaped cluster in r²SCAN+rVV10 (unconfirmed_state)."]}, "run_times": ["relaxations with a learned potential, and not DFT, 4 runs (166 atoms): 1 to 58 s each on one shared H100.", "search for a cluster's structures on the learned potential PET-MAD-S v1.6.0 (166 atoms): 2,330 s on 8 vCPUs (Intel Xeon).", "search for a cluster's structures on the learned potential PET-OMat-S v1.0.0 (166 atoms): 2,129 s on 8 vCPUs (Intel Xeon).", "r²SCAN+rVV10 points of a first look at a cluster (first steps chosen on PET-MAD-S v1.6.0, corrected to them), in the DFT code, 16 runs (166 atoms): 26 to 38 s each on one H100.", "r²SCAN+rVV10 points of a first look at a cluster (first steps chosen on PET-OMat-S v1.0.0, corrected to them), in the DFT code, 16 runs (166 atoms): 22 to 33 s each on one H100.", "r²SCAN+rVV10 points of a first look at a cluster, in the DFT code, 7 runs (166 atoms): 15 to 22 s each on one H100.", "r²SCAN+rVV10 points that relax a cluster (first steps chosen on PET-OMat-S v1.0.0, corrected to them), in the DFT code, 9 runs (166 atoms): 52 to 124 s each on one H100.", "r²SCAN+rVV10 points that relax a cluster (first steps chosen on PET-MAD-S v1.6.0, corrected to them), in the DFT code, 9 runs (166 atoms): 60 to 123 s each on one H100.", "r²SCAN+rVV10 points that relax a cluster, in the DFT code, 3 runs (166 atoms): 32 to 76 s each on one H100.", "r²SCAN+rVV10 points that relax a cluster, with the search for lower states, in the DFT code, 3 runs (166 atoms): 110 to 180 s each on one H100.", "r²SCAN+rVV10 points that relax a cluster, with the search for lower states (first steps chosen on PET-MAD-S v1.6.0, corrected to them), in the DFT code (166 atoms): 145 s on one H100.", "search for a cluster's structures at the lone adatom's depth, on the learned potential PET-MAD-S v1.6.0, 3 runs (166 atoms): 908 to 1,360 s each on 16 vCPUs (AMD EPYC, Intel Xeon).", "search for a cluster's structures at the lone adatom's depth, on the learned potential PET-OMat-S v1.0.0, 3 runs (166 atoms): 756 to 866 s each on 16 vCPUs (AMD EPYC, Intel Xeon).", "r²SCAN+rVV10 points that relax a cluster, with the search for lower states (first steps chosen on PET-OMat-S v1.0.0, corrected to them), in the DFT code, 2 runs (166 atoms): 80 to 242 s each on one H100.", "PBEsol points that relax a cluster, with the search for lower states (first steps chosen on PET-OMat-S v1.0.0, corrected to them), in the DFT code (166 atoms): 93 s on one H100.", "rev-vdW-DF2 points that relax a cluster, with the search for lower states (first steps chosen on PET-OMat-S v1.0.0, corrected to them), in the DFT code (166 atoms): 72 s on one H100.", "HSE06+D3(BJ) single point of a cluster on its slab, with the search for lower states, in the DFT code, 2 runs (166 atoms): 426 to 434 s each on one H100.", "r²SCAN+rVV10 single points of a cluster lifted off its slab, with the search for lower states, in the DFT code, 2 runs (6 atoms): 35 to 75 s each on one H100.", "PBEsol points that relax a cluster, with the search for lower states, in the DFT code (166 atoms): 70 s on one H100.", "rev-vdW-DF2 points that relax a cluster, with the search for lower states, in the DFT code (166 atoms): 94 s on one H100."]}